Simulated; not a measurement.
{"formula": "LuCmSe3", "space_group": "Cmcm", "property": "magnetic ordering temperature, exchange couplings and magnons", "method": {"name": "r²SCAN+rVV10 fit to collinear orders' energies, with a classical Monte Carlo", "program": "The DFT code and UppASD 6.0.2", "known_error": "Our tests had too few crystals with such spins to give its error."}, "notes": ["These values belong to the calculated collinear order, which may well not be the real one, and another order would have others.", "The couplings are from the energies of collinear orders, with the relaxed crystal held. 10 runs were made, in cells of up to 20 atoms. The k-meshes have 40 to 96 points.", "The Curie–Weiss temperature is much rougher than an ordering temperature, and can have the wrong sign where couplings compete.", "With the same couplings, quantum spins S would have mean-field and Curie–Weiss temperatures (S + 1)/S times as large as these classical ones.", "The remaining notes are on the crystal's structure and ground state.", "Nearly all the compounds of Cm from which the hull is built are copies of like elements' compounds, so a missing competing phase is likelier than usual.", "r²SCAN+rVV10 can choose the wrong magnetic order, or give one to a crystal that really has none."], "caution": "Some of these results are doubtful; see the notes after them.", "structure": {"cell": {"a": 3.962, "b": 12.946, "c": 9.858}, "sites": [["Lu", "4a", 0, 0, 0], ["Cm", "4c", 0, 0.2508, 0.25], ["Se", "4c", 0, 0.9118, 0.25], ["Se", "8f", 0, 0.3558, 0.5639]], "relaxed_in": "r²SCAN+rVV10", "starting_structure": "a guess, made by putting other elements into another crystal's structure, with its cell estimated from like compounds, by learned potentials and a fit to DFT's volumes"}, "values": {"neel_temperature_K": null}, "ground_state": {"method": "r²SCAN+rVV10", "program": "dft", "energy_above_hull_meV_per_atom": 0, "magnetic_order": "antiferromagnetic", "kind_of_order_is_decided_in_this_method": false}, "notes_on_the_results": {"notes": ["The fit is too poor for any of the figures below to be given as a value. Such a misfit comes from couplings of more than two spins, from orbitals that are filled differently in different orders, or from longer couplings than could be fitted.", "They are fitted to E = −Σ J e·e over pairs of unit vectors, so a positive J favours parallel spins. There are 3 couplings, out to 6.8 Å, which take in those of longer bonds. Of the couplings, 1 is too small to tell from none, and taken as none. The model lacks a coupling between spins two steps apart along a row of neighbours, at 7.9 Å, which no order in a merely doubled cell can show. The fit misses the energies by 0.33 meV per spin, where those energies span 2.7 meV per spin. The spins are Cm 7.0 μB, by the orders' net moments. Spin–orbit coupling is left out, and the functional describes the f moments of Cm badly, so what follows may be far from the truth.", "The chief couplings in meV, each with the first atom's number of such neighbours: Cm–Cm −0.56 (2 at 3.96 Å), +0.48 (4 at 5.31 Å).", "All of one atom's couplings add up to: Cm +0.79 meV.", "Cooled in UppASD, the model ends in a spiral or canted state, 0.37 meV per spin below this order. That gain is 47.9% of the cooled state's energy. In that state the Cm–Cm pairs at 3.96 Å that are parallel in this order have a mean cosine of −0.62, and the Cm–Cm pairs at 5.31 Å that are parallel in this order have a mean cosine of +0.43. The gain is under twice what the fit misses its own energies by, so it doesn't show which state is really lower.", "In a classical Monte Carlo (UppASD) the cooled state orders at 1.8 K, against 5.9 K in mean field. That state isn't the collinear order that was calculated. In one direction its order has next to no stiffness, since its layers or chains are hardly coupled or since couplings cancel, and a lone layer or chain of such spins never quite orders. So the Monte Carlo's figure is only an estimate: the temperature at which the order spreads across the finite sample that was simulated, or across one of its layers. Whether and where the real crystal orders would depend on its anisotropy and on quantum fluctuations, which are left out. The Curie–Weiss temperature is +3.1 K for these classical spins.", "The remaining notes are on the crystal's structure and ground state.", "The magnetic order is undecided, since the lowest states are too close to rank with confidence.", "The gap depends on the order: in r²SCAN+rVV10 and on the same k-points, another state, with a net moment of 7.0 μB per formula unit, has a gap that is 0.09 eV narrower.", "The ground state's band edges weren't searched for again with spin–orbit coupling, so its gap with that may be too wide.", "At its size, the gap in r²SCAN+rVV10 is typically 20 to 40% too narrow, by our tests, and can be under half the real one."]}, "run_times": {"this_property": ["r²SCAN+rVV10 single point, 8 runs (20 atoms, spin-polarised): from 56 s (48 k-points) to 4.0 min (40 k-points) on 16 vCPUs (Intel Xeon), summing to 14 min.", "r²SCAN+rVV10 single point, 2 runs (10 atoms, 96 k-points, spin-polarised): 1.8 to 2.8 min each on 4 vCPUs (Intel Xeon).", "UppASD, classical Heisenberg Monte Carlo temperature scan with the model's ground state (4 spins and 12 couplings per cell, supercells of some thousands of spins): 93 s on 16 vCPUs (AMD EPYC).", "Together these used 4.5 vCPU-hours."]}}